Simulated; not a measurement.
{"reaction": "MoCl5 + GeH2 → Mo(GeH2Cl)Cl4", "what": "Insertion in the gas: GeH2 inserts into the Mo–Cl bond.", "about": "One reaction of two uncharged molecules in the gas. The first is a precursor for atomic layer or chemical vapour deposition, a fragment of one or the product of its earlier exchanges, and the other a co-reactant, etchant, by-product or radical that it may meet. Such reactions run where doses overlap, and are only analogues of those on a surface. The reaction was listed by rule, so the same pair may react faster in another way, and its molecules may never have been made. Each is taken as a monomer, though some, such as BH3 and many of Al's, dimerise. Formulas show which atoms are joined, and no multiple bonds.", "method": {"program": "PySCF 2.15.1, in Gaussian basis sets with density fitting. Elements beyond Kr have scalar-relativistic core potentials, and lighter ones no relativity.", "search": "The learned potential OrbMol-v2 searched each molecule's shapes, conformers and spins. It sought the path from random guesses with the bonds half made, and by drawing the free molecules together, and followed each saddle down on both sides. Isomers of one complex are taken to interconvert freely.", "structures": "The lowest few forms of each molecule and the lowest path's saddles were relaxed in ωB97X-D3(BJ), in def2-TZVP with def2-SVP on C and H. So were that path's intermediates, and the reactants' complex and the deepest one where the potential binds them by over 34 kJ/mol, in one whole spin. That functional also gave the harmonic vibrations (by finite differences), the dipoles, the Mayer bond orders and the Hirshfeld charges, whose free atoms are spherical, spin-restricted Hartree–Fock ones.", "energies": "Single points on those structures in def2-TZVPD, with no counterpoise correction. ωB97M-V is the main method, and each molecule has the spin that is lowest in it. Open shells are unrestricted, and so is a singlet saddle, pair's complex or molecule with a partly filled d shell, where ωB97X-D3(BJ) finds that lower. Those states were tested for stability only in that functional, from which the others start. The d⁰ molecules of Cr, Ru and Os were tested too, unless a doubt says otherwise, but are taken as open shells only where all four functionals prefer that by 8 kJ/mol or more, since exact exchange favours it. Other singlet molecules are restricted and untested. r²SCAN has no exact exchange, and usually puts barriers too low. Spin–orbit coupling is left out, but for the levels of free O, OH and halogen atoms, which are from separate first-order PBE0 runs in our DFT code.", "CCSD(T)": "On restricted Hartree–Fock orbitals with a frozen core, in def2-TZVPP, plus MP2's change on going to def2-QZVPP. It isn't extrapolated to a complete basis. Transition metals' outer s and p shells, and the d shells of Ga to Br and In to I, are correlated in these valence bases with no counterpoise correction, which overbinds their saddles and complexes (by up to 26 kJ/mol, or 39%, in a few tests in MP2).", "thermal_terms": "Ideal gases at 1 bar, of rigid rotors with unscaled harmonic vibrations, each in one conformer. The entropy of modes under about 100 cm⁻¹ is damped by Grimme's formula. All the methods share these terms.", "rates": "Transition-state theory from the free reactants over each saddle, with Eckart's tunnelling. That is in series with their meeting, as hard spheres 5 Å across, and with the products' parting, by detailed balance with such a meeting (or for a single product, with its falling apart at kT/h). They're forward rates, in the limit of high pressure, with any complex in a steady state. An error of 10 kJ/mol changes one eightfold at 300 °C. The shared entropies' error can be tenfold too, and isn't in the spread."}, "known_errors": ["Against measurements on small molecules, ωB97M-V missed three of our five marks. Its reaction enthalpies are off by 7 kJ/mol on average (8%) in 27 cases with no transition metal, which passed, and by 20 (24%) in 14 with one, which missed. Its 16 rates of abstraction are off threefold on average, which passed. Its 12 other rates are off twentyfold, and their changes between like cases by 106%, which missed. The worst are its only two of transition metals: Ti(NMe2)4 with NH3 is ten million times too slow, for no known reason, and Fe(CO)4 with H2, which changes spin, 20,000 times too fast. Its 20 activation energies are off by 7 kJ/mol (42%), which missed. In that order CCSD(T), which lacks that Ti case, is off by 6%, 16%, elevenfold, eightfold and 21%. Four more cases have no calculated rate. Nearly all the rates are of silanes and germanes, and none is of Mo, W, Ru, Rh or Ir, nor of an exchange between centres, a silylation, an addition to an oxo or a transfer of O.", "In 47 random cases with a rate, most of them small, a separate search from other random starts gave one over ten times higher in 1 (2%), by 300,000 times, and over ten times lower in 2.", "DFT refines only the potential's lowest saddle for a stage, unless that fails. "], "molecules": {"MoCl5": {"spin": "doublet", "reacting_bonds": ["Mo–Cl 2.28 Å, order 1.13"], "charges_e": ["Mo +0.65"], "dipole_D": 1.23, "symmetry_number": 2}, "GeH2": {"spin": "singlet", "dipole_D": 0.05, "symmetry_number": 2}, "Mo(GeH2Cl)Cl4": {"spin": "doublet", "reacting_bonds": ["Mo–Ge 2.53 Å, order 0.83", "Ge–Cl 2.18 Å, order 0.83"], "charges_e": ["Mo +0.51", "Ge +0.26"], "dipole_D": 3.21, "symmetry_number": 1}}, "the_parted_bond_in_the_product": "Mo–Cl 2.72 Å, order 0.40", "reaction_enthalpy_at_298_K_kJ_mol": {"ωB97M-V": -219.9, "PW6B95-D3(BJ)": -218.4, "PBE0-D3(BJ)": -225.4, "r²SCAN-D4": -213.4, "CCSD(T)": -224.3, "range": "12.0 kJ/mol, 5% of their mean size", "signs": "agree"}, "of_which_zero_point_kJ_mol": 15.4, "reaction_entropy_at_298_K_J_mol_K": -165.5, "ωB97M-V_reaction_free_energy_at_1_bar_kJ_mol": {"100 °C": -157.9, "200 °C": -141.1, "300 °C": -124.4, "400 °C": -107.8}, "paths": [{"whole_spin": "doublet", "tries": 64, "path": "The lowest found. A lower one may exist.", "stages": [{"no_barrier": "On the potential the free reactants can fall together into the product with no barrier. ωB97X-D3(BJ) single points at 23 places on that approach, from +3 to -276 kJ/mol over those molecules in their lowest spins, show none over 4 kJ/mol, though one between two of them wouldn't show, and that functional and basis tend to bind more than ωB97M-V does."}], "lowest_complexes_found": [{"what": "the reactants' complex", "enthalpy_over_the_free_reactants_at_298_K_kJ_mol": {"ωB97M-V": -117.7, "PW6B95-D3(BJ)": -127.3, "PBE0-D3(BJ)": -128.3, "r²SCAN-D4": -125.2, "range": "10.6 kJ/mol, 9% of their mean size", "signs": "agree"}, "entropy_at_298_K_J_mol_K": -156.6, "parting": ["Mo–Cl 2.54 Å, order 0.58"], "forming": ["Mo–Ge 3.18 Å, order 0.25", "Ge–Cl 2.31 Å, order 0.65"], "other_bonds_between_the_two": ["Mo–H 1.78 Å, order 0.58"], "charge_on_the_first_reactants_atoms_e": -0.06, "spin_on_them": 1.02}]}], "rates": {"no_saddle": "The methods enter only by the reaction's free energy, so their agreement says nothing of the rate's error.", "°C": [100, 200, 300, 400], "log10_rate_constant_cm3_per_molecule_and_s": {"hard spheres": [-9.5, -9.5, -9.4, -9.4]}, "ωB97M-V_log10_chance_per_collision": [0.0, 0.0, 0.0, 0.0], "ωB97M-V_limited_at_300_°C_by": "the reactants' meeting, so this is only a ceiling, and the need to line up can make the real rate far lower"}, "doubts": ["A single product has to lose its energy in collisions, so at a reactor's low pressure the rate can be far lower, or the product may fall apart in another way."], "notes_on_the_results": {"doubts": ["In the product the parted bond is only 0.44 Å longer than it was, so some of it remains, as a bridge or as in a σ complex."]}, "run_times": ["search over shapes, conformers and spins, with the learned potential OrbMol-v2, 3 runs (3 to 9 atoms): 9 to 35 s each on 4 vCPUs (Intel Xeon).", "ωB97X-D3(BJ) relaxations and vibrations, and single points in four functionals, in PySCF (6 atoms): 1,621 s on 16 vCPUs (AMD EPYC).", "ωB97X-D3(BJ) relaxations and vibrations, and single points in four functionals, in PySCF (3 atoms): 19 s on 4 vCPUs (AMD EPYC).", "ωB97X-D3(BJ) relaxations and vibrations, and single points in four functionals, in PySCF (9 atoms): 2,346 s on 8 vCPUs (AMD EPYC).", "search for a reaction's path, with the learned potential OrbMol-v2 (9 atoms): 192 s on 16 vCPUs (AMD EPYC).", "ωB97X-D3(BJ) single points along a path, in PySCF (9 atoms): 2,388 s on 8 vCPUs (Intel Xeon).", "ωB97X-D3(BJ) relaxation of a complex, its vibrations, and single points in four functionals, in PySCF (9 atoms): 2,690 s on 8 vCPUs (AMD EPYC).", "CCSD(T) in a triple-zeta basis, and MP2 in that and a quadruple-zeta one, in PySCF (6 atoms): 2,445 s on 16 vCPUs (AMD EPYC).", "CCSD(T) in a triple-zeta basis, and MP2 in that and a quadruple-zeta one, in PySCF (3 atoms): 7 s on 4 vCPUs (AMD EPYC).", "CCSD(T) in a triple-zeta basis, and MP2 in that and a quadruple-zeta one, in PySCF (9 atoms): 11,076 s on 32 vCPUs (AMD EPYC)."]}